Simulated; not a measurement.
{"formula": "Nb3VTe6", "space_group": "P6_322", "property": "orbital make-up of the electronic states", "method": {"name": "r²SCAN+rVV10, with Löwdin's projections of the states", "program": "our DFT code", "known_error": "In our tests on 61 crystals, our DFT code and VASP agreed within 0.05 eV on a centre and 1 point on a share nine times in ten, but another choice of orbitals often changes a share by 10 to 60% of itself, and typically moves a centre by 0.1 eV, or by 0.3 for an early metal's d and 0.7 for a metal's p."}, "notes": ["Our DFT code projects the states on free atoms' orbitals, made orthogonal by Löwdin's method, and our own script averages over energy, so counts and shares are approximate.", "A shell's centre is the mean energy of the middle 80% of its filled states, over all its element's atoms, and its marks are the means around their 10% and 90% points. Its count includes its share of the bonds, so a formally empty shell has one too.", "Energies are from the Fermi level, and states are counted down to −17 eV. A shell may have gaps between its marks, so its centre is a mean and needn't be a level. Weight in a distant band can pull a mark far out, and the centre too.", "Densities of states are of both spins, and are converged to about 5%, except beside narrow peaks and in dips. Those at the Fermi level are averaged over about 0.1 eV, so beside a steep edge they take in its tail.", "The rest of the states lies in shells that aren't named, such as most elements' outer s, or in no orbital, as between the atoms. Most metals' empty p shells aren't projected on, so their neighbours' counts and shares take in part of that weight.", "These states are calculated without spin–orbit coupling, which would split Te 5p.", "The remaining notes are on the crystal's structure and ground state.", "r²SCAN+rVV10 can give a metal moments that are too large, or that the real one lacks, and can choose the wrong order."], "values": {"filled_shells": {"Nb 4d": {"electrons_per_atom": 4.4, "centre_eV": -2.56, "lower_mark_eV": -7.0, "upper_mark_eV": -0.6}, "V 3d": {"electrons_per_atom": 3.9, "centre_eV": -2.06, "lower_mark_eV": -4.6, "upper_mark_eV": -0.8}, "Te 5s": {"electrons_per_atom": 1.7, "centre_eV": -11.95, "lower_mark_eV": -12.8, "upper_mark_eV": -9.3}, "Te 5p": {"electrons_per_atom": 4.2, "centre_eV": -3.67, "lower_mark_eV": -5.6, "upper_mark_eV": -1.7}}, "states_at_the_fermi_level_per_eV_per_atom": 0.13, "mean_states_per_eV_per_atom_in_ranges_from_the_fermi_level": {"−1.5 to 0 eV": 0.56, "−0.3 to 0 eV": 0.14, "0 to 0.3 eV": 0.27, "0 to 1.5 eV": 0.57}, "shares_at_the_fermi_level_percent": {"Nb 4d": 41, "V 3d": 31, "Te 5p": 20, "Te 5s": 3, "the rest": 5}, "states_at_the_fermi_level_per_eV_per_atom_of_its_element": {"Nb 4d": 0.17, "V 3d": 0.4, "Te 5s": 0.006, "Te 5p": 0.044}}, "structure": {"cell": {"a": 6.49, "c": 13.537}, "sites": [["Nb", "2a", 0, 0, 0], ["Nb", "4f", "1/3", "2/3", 0.0021], ["V", "2c", "1/3", "2/3", 0.25], ["Te", "12i", 0.007, 0.3341, 0.8688]], "relaxed_in": "r²SCAN+rVV10", "starting_structure": "a guess, made by putting other elements into another crystal's structure, and relaxing or resizing it with learned potentials"}, "ground_state": {"method": "r²SCAN+rVV10", "program": "our DFT code", "energy_above_hull_meV_per_atom": 0, "magnetic_order": "ferromagnetic"}, "notes_on_the_results": {"notes": ["Within 1.5 eV of the Fermi level the density of states, per eV and atom and averaged over about 0.1 eV, is highest (1.38) at the upper end of that range. Within 1.5 eV of the Fermi level it is lowest (0.11) at −0.10 eV."]}, "run_times": {"this_property": ["Our DFT code, r²SCAN+rVV10 single point with density of states (20 atoms, 147 k-points, 720-point k-mesh for the density of states, spin-polarised): 4.6 min on 16 vCPUs (Intel Xeon)."]}}